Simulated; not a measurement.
{"property": "formation energy and charge levels of a defect in a 2D semiconductor or insulator", "host": "monolayer HfS₂ (1T)", "formula": "HfS2", "defect": "an interstitial of Fe inside the layer", "symbol": "Fe_i", "series": ["Interstitials in monolayer HfS₂, with what is put in changing", "Monolayers with Fe as an interstitial, with the host changing"], "method": "Plane-wave PAW DFT, on a free-standing monolayer that repeats only in its plane, with no symmetry and no vibrations. r²SCAN+rVV10 made 13 rough relaxations in a cell of 36 sites at one k-point, from different sites, and from the lowest neutral shapes among 120 relaxations in the learned potential PET-MAD and in another.", "no_result": "No interstitial was found, since from every start the neutral atom came out of the layer or displaced another. In the lowest of their ends: One Fe lies 0.52 Å beyond the sheet's outer plane of atoms, in line with a site of S on the sheet's far side along the normal, with 3 S at 2.22 Å and 3 Hf at 2.83 Å.", "run_times": ["r²SCAN+rVV10 single point (36 atoms): 14 s on 4 vCPUs (AMD EPYC).", "r²SCAN+rVV10 rough relaxations of the search, up to eight in turn, in the DFT code, 2 runs (37 atoms): 1,527 to 1,669 s each on 4 vCPUs (Intel Xeon).", "relaxations with a learned potential, and not DFT (37 atoms): 11 s on one shared H100.", "relaxations with the learned potential PET-MAD, and not DFT (37 atoms): 82 s on 16 vCPUs (AMD EPYC)."]}